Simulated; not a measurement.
{"property": "ideal tensile strength", "host": "RuAl2", "host_structure": "C54", "load": "tension along [0 0 1]", "series": ["Ideal strengths of C54 RuAl2", "The ideal strength of C54 crystals in tension along [0 0 1]"], "definition": "The crystal is stretched along [0 0 1], which is z, with its atoms and the other five stresses relaxed. The x axis is along [1 0 0]. The ideal strength is the first peak of the true stress against the engineering strain, along a path that keeps the cell's periodicity and the symmetry that the load leaves. It is an upper bound for a crystal with no defects, and real ones usually fail far below it.", "method": "r²SCAN, PBEsol and RPBE each relaxed the crystal and followed its own path, in VASP 6.6.1 (a patched build), in a cell of 6 atoms with 1,296 k-points and Gaussian smearing of 0.1 eV. All values are from plane waves to 600 eV and the PAW datasets Ru_sv_GW and Al. Stresses were corrected for the basis's Pulay stress. An optimiser of ours relaxed whatever the load's symmetry leaves free, until what was left should change the stress by about 1% or 0.02 GPa, though a point, even the peak, can be some 6% high where the crystal is about to give way. The highest point was then nudged, within that symmetry, and relaxed again more tightly. A fall of under 2% or 0.03 GPa isn't counted as a peak. The peak is the highest calculated point, so its strain can be off by half a step, and its stress can be about 2% low. HSE06 is a single point at r²SCAN's peak, on 32 k-points. Its stress is the slope of its energy along that path, with r²SCAN's change to the finer mesh added, so it only estimates its own peak. The runs had no spin, and at the highest stress a start from parallel moments found no lower state. r²SCAN's path was tested near its highest stress, and further back if it was unstable there. The test took the phonons by finite displacements (Phonopy), at the 6 wavevectors of a supercell of 36 atoms with 64 k-points, and long waves in every direction from the elastic constants under that stress. It misses instabilities at other wavevectors, and any that has healed by that strain. Wavevectors are in the conventional cell's reciprocal vectors. A long wave's stiffness isn't given where a phonon at Γ is imaginary. Gaps are those on the k-mesh. There is no spin–orbit coupling, zero-point motion or temperature.", "known_errors": "On the cases calculated so far, the main method missed its check against published measurements, most of them taken from abstracts or at second hand: the limit in tension should be at least the strength of the best whiskers, nanowires and sheets, and was 2.4 times that at the median of 31 axes. But it was over 10% below in 5, mostly fcc metals along [1 1 0], whose measurements are themselves doubtful. Over all, the order was right in 84% of the pairs whose measurements differ by over 30%. In a sample of cases, a finer k-mesh with less smearing moved most peaks by under 1%, but several metals' by up to 7%. Where a curve pauses, the mesh can also decide whether that pause counts as the first peak, and so change the value severalfold. Single points in a second code, our DFT code, on the same structures gave most peak stresses within 2%, and all over 1 GPa within 6%. Where PBEsol's peak was estimated in the same way as HSE06's, as a test, it missed that functional's own by 1% at the median, but by over 10% in a few cases.", "peak_stress_GPa": {"r2SCAN": 30.6, "PBEsol": 29.4, "RPBE": 25.7, "HSE06": 30.9}, "agreement": "The methods span 5.2 GPa, or 18% of their mean size.", "strain_at_the_peak_percent": {"r2SCAN": 17.5, "PBEsol": 20.0, "RPBE": 17.5}, "how_the_path_ends": {"r2SCAN, PBEsol and RPBE": "The stress passes through a smooth peak."}, "earlier_instability": "In r²SCAN the path becomes unstable at about 9.8% strain and 24.5 GPa, which is 80% of its highest stress, by a soft phonon at Γ. Beyond that the crystal would leave this path. It may fail there, or turn into a less symmetric form that carries more, which wasn't followed.", "peak_stress_over_modulus_under_this_load_r2SCAN": 0.085, "unstrained_crystal": {"space_group": "Fddd (70)", "conventional_cell_to_which_the_indices_refer": {"r2SCAN": {"a_ang": 7.974, "b_ang": 4.703, "c_ang": 8.778}, "PBEsol": {"a_ang": 7.978, "b_ang": 4.703, "c_ang": 8.773}, "RPBE": {"a_ang": 8.1, "b_ang": 4.763, "c_ang": 8.883}}, "modulus_under_this_load_from_the_elastic_constants_r2SCAN_GPa": 359, "the_same_from_a_parabola_through_the_path's_first_three_points_r2SCAN_GPa": 358, "structure_r2SCAN": {"cell_ang": [[3.987, 0.0, -4.389], [0.0, 2.351, -4.389], [3.987, 2.351, 0.0]], "atoms_ang": ["Ru 0.000 0.000 0.000", "Ru 5.981 3.527 -6.584", "Al 2.624 2.351 -4.389", "Al 5.350 2.351 -4.389", "Al 3.356 1.176 -2.195", "Al 0.631 1.176 -2.195"]}}, "path_r2SCAN": {"columns": ["strain_percent", "stress_GPa", "energy_meV_per_atom", "volume_change_percent", "strain_along_x_percent", "strain_along_y_percent", "the_Ru–Al_bond_that_stretches_most_ang", "gap_eV"], "rows": ["0.0 | 0.0 | 0.0 | 0.0 | 0.0 | 0.0 | 2.568 | 0.17", "1.0 | 3.47 | 1.5 | 0.6 | -0.2 | -0.2 | 2.586 | 0.11", "2.5 | 8.27 | 8.9 | 1.4 | -0.5 | -0.6 | 2.613 | 0.0", "5.0 | 15.1 | 33.8 | 3.0 | -0.9 | -1.0 | 2.658 | 0.0", "7.5 | 20.7 | 71.4 | 4.6 | -1.3 | -1.4 | 2.704 | 0.0", "10.0 | 24.8 | 118.7 | 6.2 | -1.7 | -1.8 | 2.751 | 0.0", "12.5 | 27.9 | 173.1 | 7.9 | -2.1 | -2.0 | 2.798 | 0.0", "15.0 | 29.8 | 232.3 | 9.6 | -2.5 | -2.3 | 2.845 | 0.0", "17.5 | 30.6 | 293.8 | 11.2 | -3.0 | -2.5 | 2.892 | 0.0", "20.0 | 30.6 | 355.8 | 12.9 | -3.2 | -2.8 | 2.94 | 0.0", "22.5 | 29.8 | 416.5 | 14.4 | -3.5 | -3.2 | 2.987 | 0.0"]}, "tests_of_stability_r2SCAN": {"columns": ["strain_percent", "lowest_phonon", "stiffness_of_the_softest_long_wave_GPa"], "rows": ["5.0 | 3.23 THz at Γ | 62.7", "7.5 | 2.29 THz at Γ | 54.8", "10.0 | 0.74i THz at Γ | –", "15.0 | 3.35i THz at Γ | –"]}, "path_PBEsol_strain_percent_and_stress_GPa": "0.0 -0.02; 1.0 3.32; 2.5 7.91; 5.0 14.5; 7.5 19.7; 10.0 23.7; 12.5 26.7; 15.0 28.6; 17.5 29.4; 20.0 29.4; 22.5 28.9; 25.0 28.3", "path_RPBE_strain_percent_and_stress_GPa": "0.0 -0.01; 1.0 2.99; 2.5 7.1; 5.0 13.0; 7.5 17.6; 10.0 21.1; 12.5 23.6; 15.0 25.1; 17.5 25.7; 20.0 25.6; 22.5 25.0", "at_the_highest_stress_r2SCAN": {"space_group": "Fddd (70)", "stresses_xx_yy_zz_yz_xz_xy_GPa_tension_positive": [-0.01, 0.0, 30.6, 0.0, 0.0, 0.0], "bonds_in_the_cell_with_their_lengths_unstrained_and_here_ang": ["8 Ru–Al: 2.57 to 2.89", "4 Al–Al: 2.60 to 2.90", "4 Al–Al: 2.67 to 2.62", "4 Ru–Al: 2.62 to 2.57", "8 Ru–Al: 2.72 to 2.64", "2 Al–Al: 2.73 to 2.60"], "structure": {"cell_ang": [[3.869, 0.0, -5.157], [0.0, 2.293, -5.157], [3.869, 2.293, 0.0]], "atoms_ang": ["Ru 0.000 0.000 0.000", "Ru 5.804 3.440 -7.736", "Al 2.569 2.293 -5.157", "Al 5.169 2.293 -5.157", "Al 3.235 1.147 -2.579", "Al 0.635 1.147 -2.579"]}}, "gaps_there_on_HSE06's_mesh_eV": {"HSE06": 0.0, "r2SCAN": 0.0}, "run_times": ["r²SCAN relaxation of the crystal, in VASP (6 atoms): 1,111 s on 16 vCPUs (AMD EPYC).", "r²SCAN relaxations along the path, in VASP, 2 runs (6 atoms): 1,022 to 1,238 s each on 16 vCPUs (AMD EPYC).", "r²SCAN single point at the peak, and a trial of moments, in VASP (6 atoms): 510 s on 16 vCPUs (AMD EPYC).", "HSE06 single point at the peak, in VASP (6 atoms): 448 s on 32 vCPUs (AMD EPYC).", "r²SCAN single point at the peak, in VASP (6 atoms): 31 s on 16 vCPUs (AMD EPYC).", "r²SCAN phonons and stiffness of the unstrained crystal, in VASP (36 atoms): 3,936 s on 32 vCPUs (AMD EPYC).", "r²SCAN phonons and stiffness of the strained crystal, in VASP, 4 runs (36 atoms): 2,581 to 3,498 s each on 32 vCPUs (AMD EPYC, Intel Xeon).", "PBEsol relaxation of the crystal, in VASP (6 atoms): 169 s on 16 vCPUs (AMD EPYC).", "PBEsol relaxations along the path, in VASP (6 atoms): 979 s on 16 vCPUs (AMD EPYC).", "RPBE relaxation of the crystal, in VASP (6 atoms): 170 s on 16 vCPUs (AMD EPYC).", "RPBE relaxations along the path, in VASP (6 atoms): 593 s on 16 vCPUs (AMD EPYC)."]}